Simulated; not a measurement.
{"reaction": "WCl5 + SiH(CH3)3 → WHCl4 + SiCl(CH3)3", "what": "Exchange of ligands in the gas: Cl on W changes places with H on the Si of SiH(CH3)3.", "about": "One reaction of two uncharged molecules in the gas. The first is a precursor for atomic layer or chemical vapour deposition, a fragment of one or the product of its earlier exchanges, and the other a co-reactant, etchant, by-product or radical that it may meet. Such reactions run where doses overlap, and are only analogues of those on a surface. The reaction was listed by rule, so the same pair may react faster in another way, and its molecules may never have been made. Each is taken as a monomer, though some, such as BH3 and many of Al's, dimerise. Formulas show which atoms are joined, and no multiple bonds.", "method": {"program": "PySCF 2.15.1, in Gaussian basis sets with density fitting. Elements beyond Kr have scalar-relativistic core potentials, and lighter ones no relativity.", "search": "The learned potential OrbMol-v2 searched each molecule's shapes, conformers and spins. It sought the path from random guesses with the bonds half made, and by drawing the free molecules together, and followed each saddle down on both sides. Isomers of one complex are taken to interconvert freely.", "structures": "The lowest few forms of each molecule and the lowest path's saddles were relaxed in ωB97X-D3(BJ), in def2-TZVP with def2-SVP on C and H. So were that path's intermediates, and the reactants' complex and the deepest one where the potential binds them by over 34 kJ/mol, in one whole spin. That functional also gave the harmonic vibrations (by finite differences), the dipoles, the Mayer bond orders and the Hirshfeld charges, whose free atoms are spherical, spin-restricted Hartree–Fock ones.", "energies": "Single points on those structures in def2-TZVPD, with no counterpoise correction. ωB97M-V is the main method, and each molecule has the spin that is lowest in it. Open shells are unrestricted, and so is a singlet saddle, pair's complex or molecule with a partly filled d shell, where ωB97X-D3(BJ) finds that lower. Those states were tested for stability only in that functional, from which the others start. The d⁰ molecules of Cr, Ru and Os were tested too, unless a doubt says otherwise, but are taken as open shells only where all four functionals prefer that by 8 kJ/mol or more, since exact exchange favours it. Other singlet molecules are restricted and untested. r²SCAN has no exact exchange, and usually puts barriers too low. Spin–orbit coupling is left out, but for the levels of free O, OH and halogen atoms, which are from separate first-order PBE0 runs in our DFT code.", "CCSD(T)": "On restricted Hartree–Fock orbitals with a frozen core, in def2-TZVPP, plus MP2's change on going to def2-QZVPP. It isn't extrapolated to a complete basis. Transition metals' outer s and p shells, and the d shells of Ga to Br and In to I, are correlated in these valence bases with no counterpoise correction, which overbinds their saddles and complexes (by up to 26 kJ/mol, or 39%, in a few tests in MP2).", "thermal_terms": "Ideal gases at 1 bar, of rigid rotors with unscaled harmonic vibrations, each in one conformer. The entropy of modes under about 100 cm⁻¹ is damped by Grimme's formula. All the methods share these terms.", "rates": "Transition-state theory from the free reactants over each saddle, with Eckart's tunnelling. That is in series with their meeting, as hard spheres 5 Å across, and with the products' parting, by detailed balance with such a meeting (or for a single product, with its falling apart at kT/h). They're forward rates, in the limit of high pressure, with any complex in a steady state. An error of 10 kJ/mol changes one eightfold at 300 °C. The shared entropies' error can be tenfold too, and isn't in the spread."}, "known_errors": ["Against measurements on small molecules, ωB97M-V missed three of our five marks. Its reaction enthalpies are off by 7 kJ/mol on average (8%) in 27 cases with no transition metal, which passed, and by 20 (24%) in 14 with one, which missed. Its 16 rates of abstraction are off threefold on average, which passed. Its 12 other rates are off twentyfold, and their changes between like cases by 106%, which missed. The worst are its only two of transition metals: Ti(NMe2)4 with NH3 is ten million times too slow, for no known reason, and Fe(CO)4 with H2, which changes spin, 20,000 times too fast. Its 20 activation energies are off by 7 kJ/mol (42%), which missed. In that order CCSD(T), which lacks that Ti case, is off by 6%, 16%, elevenfold, eightfold and 21%. Four more cases have no calculated rate. Nearly all the rates are of silanes and germanes, and none is of Mo, W, Ru, Rh or Ir, nor of an exchange between centres, a silylation, an addition to an oxo or a transfer of O.", "In 47 random cases with a rate, most of them small, a separate search from other random starts gave one over ten times higher in 1 (2%), by 300,000 times, and over ten times lower in 2.", "DFT refines only the potential's lowest saddle for a stage, unless that fails. "], "molecules": {"WCl5": {"spin": "doublet", "reacting_bonds": ["W–Cl 2.30 Å, order 1.10"], "charges_e": ["W +0.51"], "dipole_D": 0.77, "symmetry_number": 6}, "SiH(CH3)3": {"spin": "singlet", "reacting_bonds": ["Si–H 1.49 Å, order 0.94"], "charges_e": ["Si +0.36"], "dipole_D": 0.64, "symmetry_number": 3}, "WHCl4": {"spin": "doublet", "reacting_bonds": ["W–H 1.68 Å, order 0.93"], "charges_e": ["W +0.49"], "dipole_D": 1.07, "symmetry_number": 1}, "SiCl(CH3)3": {"spin": "singlet", "reacting_bonds": ["Si–Cl 2.08 Å, order 1.09"], "charges_e": ["Si +0.39"], "dipole_D": 2.32, "symmetry_number": 3}}, "reaction_enthalpy_at_298_K_kJ_mol": {"ωB97M-V": -37.0, "PW6B95-D3(BJ)": -25.0, "PBE0-D3(BJ)": -29.6, "r²SCAN-D4": -22.9, "CCSD(T)": -29.1, "range": "14.1 kJ/mol, 49% of their mean size", "signs": "agree"}, "of_which_zero_point_kJ_mol": 1.0, "reaction_entropy_at_298_K_J_mol_K": 20.1, "ωB97M-V_reaction_free_energy_at_1_bar_kJ_mol": {"100 °C": -44.5, "200 °C": -46.6, "300 °C": -48.7, "400 °C": -50.8}, "paths": [{"whole_spin": "doublet", "tries": 128, "path": "The lowest found. A lower one may exist.", "stages": [{"saddle_between": "the reactants' complex and the products' complex, by descents on the potential, whose saddle is like this one", "imaginary_mode_cm-1": "150i", "enthalpy_over_the_free_reactants_at_298_K_kJ_mol": {"ωB97M-V": 18.7, "PW6B95-D3(BJ)": 18.4, "PBE0-D3(BJ)": 16.6, "r²SCAN-D4": 27.8, "range": "11.2 kJ/mol, 55% of their mean size", "signs": "agree"}, "of_which_zero_point_kJ_mol": 4.9, "entropy_at_298_K_J_mol_K": -171.6, "parting": ["W–Cl 2.46 Å, order 0.61", "Si–H 1.80 Å, order 0.27"], "forming": ["W–H 1.74 Å, order 0.61", "Si–Cl 2.44 Å, order 0.53"], "other_bonds_between_the_two": ["W–Si 3.23 Å, order 0.15"], "charge_on_the_first_reactants_atoms_e": -0.14, "spin_on_them": 1.0, "structure_Å": "W 0.00 0.00 0.00; Cl 2.05 -1.04 -0.19; Cl 0.78 1.00 1.87; Cl -2.13 0.41 0.75; Cl 0.08 1.40 -1.75; Cl -0.88 -1.62 -1.63; C 0.40 -3.42 1.82; H 0.39 -4.50 2.06; H -0.08 -2.88 2.65; H 1.45 -3.10 1.75; Si -0.51 -3.18 0.20; H -0.39 -1.49 0.80; C 0.33 -4.30 -1.02; H 1.30 -3.87 -1.31; H 0.52 -5.27 -0.54; H -0.27 -4.45 -1.93; C -2.33 -3.42 0.46; H -2.48 -4.27 1.15; H -2.85 -3.63 -0.48; H -2.78 -2.53 0.92"}], "lowest_complexes_found": [{"what": "the products' complex", "enthalpy_over_the_free_reactants_at_298_K_kJ_mol": {"ωB97M-V": -68.9, "PW6B95-D3(BJ)": -59.3, "PBE0-D3(BJ)": -61.5, "r²SCAN-D4": -49.5, "range": "19.4 kJ/mol, 32% of their mean size", "signs": "agree"}, "entropy_at_298_K_J_mol_K": -158.0, "parting": ["W–Cl 2.67 Å, order 0.35", "Si–H 2.78 Å, order 0.00"], "forming": ["W–H 1.68 Å, order 0.91", "Si–Cl 2.14 Å, order 0.88"], "charge_on_the_first_reactants_atoms_e": -0.18, "spin_on_them": 1.01}, {"what": "the reactants' complex", "enthalpy_over_the_free_reactants_at_298_K_kJ_mol": {"ωB97M-V": -43.8, "PW6B95-D3(BJ)": -48.0, "PBE0-D3(BJ)": -48.7, "r²SCAN-D4": -42.1, "range": "6.6 kJ/mol, 14% of their mean size", "signs": "agree"}, "entropy_at_298_K_J_mol_K": -152.0, "parting": ["W–Cl 2.30 Å, order 1.08", "Si–H 1.52 Å, order 0.53"], "forming": ["W–H 1.90 Å, order 0.33", "Si–Cl 3.51 Å, order 0.02"], "charge_on_the_first_reactants_atoms_e": -0.17, "spin_on_them": 1.0}]}], "rates": {"°C": [100, 200, 300, 400], "log10_rate_constant_cm3_per_molecule_and_s": {"ωB97M-V": [-18.1, -17.4, -16.9, -16.6], "PW6B95-D3(BJ)": [-18.0, -17.3, -16.9, -16.5], "PBE0-D3(BJ)": [-17.8, -17.2, -16.7, -16.4], "r²SCAN-D4": [-19.3, -18.4, -17.7, -17.3], "range": [1.5, 1.2, 1.0, 0.9]}, "ωB97M-V_log10_chance_per_collision": [-8.5, -7.9, -7.5, -7.1], "ωB97M-V_limited_at_300_°C_by": "a saddle", "ωB97M-V_tunnelling_factor_at_the_highest_saddle": [1.0, 1.0, 1.0, 1.0]}, "doubts": ["An open 5d shell has strong spin–orbit coupling, which is left out, and can move these energies by tens of kJ/mol."], "run_times": ["search over shapes, conformers and spins, with the learned potential OrbMol-v2, 4 runs (6 to 14 atoms): 17 to 29 s each on 4 vCPUs (AMD EPYC, Intel Xeon).", "ωB97X-D3(BJ) relaxations and vibrations, and single points in four functionals, in PySCF, 2 runs (6 atoms): 1,281 to 1,793 s each on 16 vCPUs (AMD EPYC).", "ωB97X-D3(BJ) relaxations and vibrations, and single points in four functionals, in PySCF (14 atoms): 213 s on 4 vCPUs (AMD EPYC).", "ωB97X-D3(BJ) relaxations and vibrations, and single points in four functionals, in PySCF (14 atoms): 279 s on 8 vCPUs (Intel Xeon).", "search for a reaction's path, with the learned potential OrbMol-v2, 2 runs (20 atoms): 506 to 524 s each on 16 vCPUs (AMD EPYC).", "ωB97X-D3(BJ) saddle search and vibrations, and single points in four functionals, in PySCF (20 atoms): 3,727 s on 16 vCPUs (AMD EPYC).", "ωB97X-D3(BJ) relaxation of a complex, its vibrations, and single points in four functionals, in PySCF, 2 runs (20 atoms): 4,107 to 4,182 s each on 16 vCPUs (AMD EPYC).", "CCSD(T) in a triple-zeta basis, and MP2 in that and a quadruple-zeta one, in PySCF, 3 runs (6 to 14 atoms): 504 to 5,439 s each on 16 vCPUs (AMD EPYC).", "CCSD(T) in a triple-zeta basis, and MP2 in that and a quadruple-zeta one, in PySCF (14 atoms): 525 s on 8 vCPUs (Intel Xeon)."]}